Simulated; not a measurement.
{"material": "I4₁/amd YSi₂(001) on Fd-3m MgRh₂O₄(100)", "family": "metals on semiconductors and insulators", "design": {"substrate": "MgRh2O4", "film": "YSi2", "fit": 1}, "method": "One abrupt interface between two stoichiometric slabs in vacuum, at 0 K, with the film strained to the substrate. Indices are on the axes of each space group's standard setting. Each crystal was relaxed beforehand in r²SCAN+rVV10 in VASP. The learned potential PET-MAD ranked its faces and endings, and with D3 chose the arrangement, and but for magnetic metals and some other magnets set the film's thinning and inner displacements and each slab's far face, which DFT holds as they are. r²SCAN+rVV10 in our DFT code (PAW, 480 eV, dipole correction) relaxed up to 6 Å on each side of the interface, and the same atoms of each slab alone, for up to three pairs of endings. The values are those of the pair with the highest work of separation less the cost of its two cuts, which is the potential's less what the bare slabs gain in DFT. Band edges are those of the unstrained bulk crystals in HSE06, plus any spin–orbit shift from r²SCAN in VASP, lined up by the atoms' potentials in each slab's middle, and followed to the interface along any field there.", "check_against_measurements": {"summary": "The barriers were compared with published measurements on 249 pairs, whatever face was measured and with a pair's two barriers related by its measured gap, and were 0.45 eV off for electrons and 0.53 for holes (root mean square), with the largest misses on wide gaps. Their differences between two substrates under one metal beat predicting none, though for electrons only narrowly without the gaps of over 5 eV, but those between two metals on one substrate didn't: they were 0.44 eV off against 0.38, though 70% of those measured at 0.2 eV or more had the right sign. The works were compared with those of 62 pairs, mostly from liquid drops on ceramics or glass and then raised by 28% (the median by which the solid metals' calculated surface energies exceed their liquids' measured surface tensions), and were 0.76 J/m² too high on average, most of all on nitrides, SiC and diamond, and their differences were worse than predicting none (1.04 against 0.54 J/m²). The dipole is unchecked. Where two metals' barriers were calculated to differ by 0.65 eV or more, the measured difference was typically a third of that, so a ranking of metals is the calculation's, and may not hold in real contacts. The 25 electron barriers that were calculated at 0.6 eV or less, with 1.5 eV or more for holes, were 0.5 eV too low on average. About a fifth of the library was added after this comparison: most of its magnets, ordered alloys and semimetals, every crystal of over 24 atoms, and those with Pr, Nd or a noble gas. Eleven electron barriers with those metals, seven of them Cr's, were then 0.77 eV off, or 0.43 without Cr on BN, which was 2.2 eV too low. Three more were stopped unfinished.", "properties": {"electron barrier": {"bar": "missed, with an error in a change of substrate of 0.63 eV, against a bar of 0.40 and 1.31 for predicting no change", "least_change_taken_as_resolved": "0.65 eV"}, "hole barrier": {"bar": "missed, with an error in a change of substrate of 0.80 eV, against a bar of 0.40 and 1.71 for predicting no change", "least_change_taken_as_resolved": "0.8 eV"}}, "failed": {"a barrier's change between two metals on one substrate": "an error of 0.44 eV, against a bar of 0.40 and 0.38 for predicting no change", "work of separation": "an error in a change of 1.04 J/m², against a bar of 0.45 and 0.54 for predicting no change"}}, "known_limit": "Against measurements of liquid metals on crystals with a gap, this method's works of separation did worse than predicting no change. They are those of ideal, clean faces, and can be many times the measured ones, above all on diamond, SiC and nitrides. Our DFT code often warns that a k-mesh, which is shifted off Γ, lacks the crystal's symmetry. For 107 bulk crystals with that warning, the HSE06 gaps were within 0.1 eV of VASP's. Its effect on the slabs is untested.", "warnings": ["Nothing tests how far the two crystals would react in time, or whether this interface could be grown. Other faces, endings or oxygen contents can give very different values."], "caution": "Some of these results are doubtful; see the notes after them.", "substrate": {"formula": "MgRh2O4", "space_group": "Fd-3m", "lattice_lengths_A": [8.526, 8.526, 8.526], "face": "(100)", "cells_in_the_ending": 1, "outer_planes_before_relaxing": "RhO₂, Mg at 1.1 Å, Rh₂O₄ at 2.2 Å (the cut goes through a plane of Rh₂O₄, and leaves it partly filled, with RhO₂)", "on_the_relaxed_bare_face": "each element's outermost atom lies at a depth of 0.0 Å for O, 0.3 Å for Rh and 1.4 Å for Mg", "hse06_gap_eV": 3.12, "r2scan_rvv10_gap_without_spin_orbit_coupling_eV": 1.57, "spin_orbit_coupling_included": true, "bare_ionisation_energy_eV": 6.65, "bare_electron_affinity_eV": 3.53}, "film": {"formula": "YSi2", "space_group": "I4_1/amd", "lattice_lengths_A": [3.953, 3.953, 14.593], "face": "(001)", "cells_in_the_ending": 1, "outer_planes_before_relaxing": "Si, Y at 1.2 Å, Si at 2.4 Å", "on_the_relaxed_bare_face": "each element's outermost atom lies at a depth of 0.0 Å for Si and 1.2 Å for Y", "note": "The lattice lengths are the unstrained crystal's, and the bare levels the strained film's.", "bare_work_function_eV": 4.63}, "fit": "5 cells of YSi₂(001) on 2 of MgRh₂O₄(100), with [120] along [001], in 72.7 Å² and 214 atoms; the film is strained by −3.5% and −3.5% in the plane and +4.6% along its normal", "values": {"electron_barrier_eV": 2.05, "hole_barrier_eV": 1.07, "work_of_separation_J_per_m2": 6.14, "shortest_distance_across_A": 1.68, "interface_dipole_eV": -0.95}, "standard_errors": {}, "definitions": {"electron_barrier_eV": "The substrate's conduction edge less the Fermi level.", "hole_barrier_eV": "The Fermi level less the substrate's valence edge.", "work_of_separation_J_per_m2": "The energy to part the interface into two relaxed slabs, with the film still strained.", "shortest_distance_across_A": "The shortest distance between an atom of the substrate and one of the film.", "interface_dipole_eV": "How far joining raises the film's levels against the substrate's, from where a common vacuum level puts them."}, "search": ["the learned potential PET-MAD, with D3's dispersion, relaxed 48 placings of 2 pairs of endings, and has a work of separation of 5.23 J/m² for this one", "MgRh₂O₄ ends, before relaxing and in one cell of its face, in RhO₂, Mg at 1.1 Å, Rh₂O₄ at 2.2 Å (the cut goes through a plane of Rh₂O₄, and leaves it partly filled, with RhO₂)", "YSi₂ ends, before relaxing and in one cell of its face, in Si, Y at 1.2 Å, Si at 2.4 Å"], "other_endings": ["in the same DFT with MgRh₂O₄ ending in another arrangement of the same planes, which ranks 1.25 J/m² behind: electron barrier 1.45 eV, hole barrier 1.67 eV, dipole −0.33 eV and work of separation 4.98 J/m², with a bare ionisation energy of 6.63 eV for MgRh₂O₄ and Si–O nearest across (its joined cell's furthest atom, of O, moved 2.45 Å; less sure, for a field in a slab, states deep in a bare slab's gap, a rearranged joined cell and the start of a reaction or of mixing)"], "bonding": "shortest distance across 1.68 Å (Si–O, the film's atom first); contacts within 1.17 times their covalent radii and 0.7 Å of both atoms' shortest: Si–O 6.9 per nm² at 1.68–1.75 Å, Y–O 9.6 per nm² at 2.15–2.32 Å, Si–Rh 16.5 per nm² at 2.25–2.44 Å, Y–Rh 1.4 per nm² at 3.04 Å", "structure": {"cell_A": [[6.029, 6.029, 0.0], [-6.029, 6.029, 0.0], [0.0, 0.0, 51.84]], "symbols": "O O Rh Mg O O Rh Rh O O Mg O O Rh Rh O O Mg O O Rh Rh O O Mg O O Rh Rh O O Mg O O Rh Rh O O Mg O O Rh Rh O O Mg O O Rh Rh O O Mg O O Rh Rh O O Mg O O Rh Rh O O Mg O O Rh Rh O O Mg Rh O O O O Rh Mg O O Rh Rh O O Mg O O Rh Rh O O Mg O O Rh Rh O O Mg O O Rh Rh O O Mg O O Rh Rh O O Mg O O Rh Rh O O Mg O O Rh Rh O O Mg O O Rh Rh O O Mg O O Rh Rh O O Mg O O Rh Rh O O Mg Rh O O Si Y Si Si Y Si Si Y Si Si Y Si Si Y Si Si Y Si Si Y Si Si Y Si Si Y Si Si Y Si Si Y Si Si Y Si Si Y Si Si Y Si Si Y Si Si Y Si Si Y Si Si Y Si Si Y Si Si Y Si", "substrate_atoms": 154, "positions_from_the_learned_potential_A": [[1.21, 6.37, 6.77], [-1.57, 1.8, 7.44], [-3.37, 7.15, 7.49], [-0.24, 6.19, 8.06], [3.09, 4.24, 9.18], [-3.01, 7.59, 9.38], [1.59, 2.94, 9.24], [-1.47, 8.88, 9.19], [0.09, 7.59, 9.39], [0.01, 10.38, 9.19], [3.0, 5.82, 10.31], [-1.37, 9.09, 11.26], [1.38, 3.05, 11.27], [0.0, 4.54, 11.31], [0.02, 1.52, 11.37], [1.39, 6.03, 11.45], [4.65, 6.04, 11.43], [-3.0, 9.04, 12.4], [0.0, 1.39, 13.4], [0.0, 4.64, 13.4], [-1.51, 6.03, 13.48], [-4.52, 6.03, 13.48], [3.01, 4.64, 13.56], [-3.01, 7.42, 13.56], [-0.0, 3.01, 14.55], [-4.41, 6.03, 15.53], [-1.62, 6.03, 15.53], [-3.01, 7.54, 15.61], [3.01, 4.52, 15.61], [-1.62, 9.04, 15.69], [1.62, 3.01, 15.69], [0.0, 0.0, 16.68], [3.01, 4.41, 17.66], [-3.01, 7.65, 17.66], [1.51, 3.01, 17.74], [-1.51, 9.04, 17.74], [-0.0, 7.65, 17.83], [-0.0, 10.44, 17.83], [3.01, 6.03, 18.81], [-1.39, 9.04, 19.79], [1.39, 3.01, 19.79], [-0.0, 4.52, 19.88], [0.0, 1.51, 19.88], [1.39, 6.03, 19.96], [-1.39, 6.03, 19.96], [-3.01, 9.04, 20.94], [0.0, 1.39, 21.93], [0.0, 4.64, 21.93], [-1.51, 6.03, 22.01], [1.51, 6.03, 22.01], [3.01, 4.64, 22.09], [-3.01, 7.42, 22.09], [-0.0, 3.01, 23.07], [1.62, 6.03, 24.06], [4.41, 6.03, 24.06], [-3.01, 7.54, 24.14], [3.01, 4.52, 24.14], [-1.62, 9.04, 24.22], [1.62, 3.01, 24.22], [-0.01, 6.03, 25.19], [3.01, 4.4, 26.18], [-3.01, 7.65, 26.19], [1.5, 3.01, 26.27], [-1.5, 9.04, 26.25], [0.01, 7.69, 26.21], [-0.01, 10.42, 26.28], [2.87, 6.03, 27.23], [-1.4, 9.1, 28.29], [1.42, 3.03, 28.32], [-0.01, 4.58, 28.52], [0.11, 1.52, 28.57], [1.36, 6.1, 28.44], [4.46, 6.03, 28.51], [3.07, 3.15, 29.45], [1.45, 6.03, 30.87], [3.33, 4.71, 30.7], [-3.75, 8.24, 31.04], [-4.82, 6.37, 6.77], [-1.57, 7.83, 7.44], [2.66, 7.15, 7.49], [5.79, 6.19, 8.06], [-2.93, 4.24, 9.18], [3.02, 7.59, 9.38], [1.59, 8.97, 9.24], [-1.47, 2.85, 9.19], [0.09, 1.56, 9.39], [0.01, 4.35, 9.19], [-3.03, 5.82, 10.31], [-1.37, 3.06, 11.26], [1.38, 9.08, 11.27], [0.0, 10.57, 11.31], [0.02, 7.55, 11.37], [-4.64, 6.03, 11.45], [-1.38, 6.04, 11.43], [-3.0, 3.01, 12.4], [0.0, 7.42, 13.4], [0.0, 10.67, 13.4], [4.52, 6.03, 13.48], [1.51, 6.03, 13.48], [-3.01, 4.64, 13.56], [3.01, 7.42, 13.56], [-0.0, 9.04, 14.55], [1.62, 6.03, 15.53], [4.41, 6.03, 15.53], [3.01, 7.54, 15.61], [-3.01, 4.52, 15.61], [-1.62, 3.01, 15.69], [1.62, 9.04, 15.69], [0.0, 6.03, 16.68], [-3.01, 4.41, 17.66], [3.01, 7.65, 17.66], [1.51, 9.04, 17.74], [-1.51, 3.01, 17.74], [-0.0, 1.62, 17.83], [-0.0, 4.41, 17.83], [-3.01, 6.03, 18.81], [-1.39, 3.01, 19.79], [1.39, 9.04, 19.79], [-0.0, 10.55, 19.88], [-0.0, 7.54, 19.88], [-4.64, 6.03, 19.96], [4.64, 6.03, 19.96], [3.01, 9.04, 20.94], [0.0, 7.42, 21.93], [0.0, 10.67, 21.93], [4.52, 6.03, 22.01], [-4.52, 6.03, 22.01], [-3.01, 4.64, 22.09], [3.01, 7.42, 22.09], [-0.0, 9.04, 23.07], [-4.41, 6.03, 24.06], [-1.62, 6.03, 24.06], [3.01, 7.54, 24.14], [-3.01, 4.52, 24.14], [-1.62, 3.01, 24.22], [1.62, 9.04, 24.22], [0.0, 0.02, 25.2], [-3.0, 4.42, 26.2], [3.01, 7.68, 26.19], [1.5, 9.06, 26.25], [-1.48, 3.02, 26.27], [0.01, 1.63, 26.31], [0.02, 4.38, 26.23], [-2.97, 6.04, 27.35], [-1.3, 3.0, 28.32], [1.37, 9.1, 28.29], [0.02, 10.6, 28.43], [-0.05, 7.58, 28.45], [-4.59, 6.02, 28.54], [-1.39, 6.06, 28.49], [3.05, 8.87, 29.26], [-5.66, 5.76, 30.68], [-3.32, 3.86, 30.95], [3.45, 7.37, 30.55], [4.78, 6.88, 45.07], [-0.05, 3.27, 43.92], [4.78, 6.89, 42.75], [-1.85, 2.67, 41.42], [0.56, 1.46, 40.22], [-1.85, 2.67, 39.06], [-0.04, 3.27, 37.7], [4.81, 6.88, 36.53], [-0.08, 3.27, 35.26], [0.66, 1.51, 33.9], [-1.89, 2.56, 32.39], [1.06, 9.68, 31.35], [-2.46, 4.47, 45.07], [-1.25, 6.89, 43.92], [-2.45, 4.48, 42.75], [-3.06, 6.28, 41.42], [-0.65, 5.08, 40.22], [-3.06, 6.29, 39.06], [-1.25, 6.89, 37.7], [-2.45, 4.47, 36.66], [-1.4, 6.78, 35.33], [-0.86, 4.98, 33.89], [-2.9, 6.16, 31.77], [0.59, 2.02, 30.84], [1.16, 5.68, 45.07], [2.37, 8.09, 43.92], [1.16, 5.68, 42.75], [0.56, 7.49, 41.42], [2.97, 6.29, 40.22], [0.56, 7.49, 39.06], [2.37, 8.09, 37.7], [1.15, 5.7, 36.5], [2.47, 8.17, 35.32], [3.02, 6.32, 34.03], [0.52, 7.44, 33.26], [-0.26, 7.56, 30.68], [-0.05, 9.29, 45.07], [-4.87, 5.68, 43.92], [-0.04, 9.3, 42.75], [-0.65, 11.11, 41.42], [1.76, 9.91, 40.22], [-0.65, 11.11, 39.06], [-4.87, 5.68, 37.7], [-0.03, 9.29, 36.48], [-4.74, 5.74, 35.28], [1.94, 9.98, 33.91], [-0.63, 11.09, 33.17], [4.24, 5.97, 30.17], [-3.66, 8.09, 45.07], [3.57, 4.47, 43.92], [-3.66, 8.09, 42.75], [1.76, 3.87, 41.42], [-1.85, 8.7, 40.22], [1.76, 3.88, 39.06], [3.57, 4.48, 37.7], [-3.68, 8.11, 36.6], [3.53, 4.45, 35.36], [-1.99, 8.61, 34.03], [1.85, 3.98, 32.7], [-0.34, 4.65, 30.81]], "relaxed_positions_A": [[1.21, 6.37, 6.77], [-1.57, 1.8, 7.44], [-3.37, 7.15, 7.49], [-0.24, 6.19, 8.06], [3.09, 4.24, 9.18], [-3.01, 7.59, 9.38], [1.59, 2.94, 9.24], [-1.47, 8.88, 9.19], [0.09, 7.59, 9.39], [0.01, 10.38, 9.19], [3.0, 5.82, 10.31], [-1.37, 9.09, 11.26], [1.38, 3.05, 11.27], [0.0, 4.54, 11.31], [0.02, 1.52, 11.37], [1.39, 6.03, 11.45], [4.65, 6.04, 11.43], [-3.0, 9.04, 12.4], [0.0, 1.39, 13.4], [0.0, 4.64, 13.4], [-1.51, 6.03, 13.48], [-4.52, 6.03, 13.48], [3.01, 4.64, 13.56], [-3.01, 7.42, 13.56], [0.0, 3.01, 14.55], [-4.41, 6.03, 15.53], [-1.62, 6.03, 15.53], [-3.01, 7.54, 15.61], [3.01, 4.52, 15.61], [-1.62, 9.04, 15.69], [1.62, 3.01, 15.69], [0.0, 0.0, 16.68], [3.01, 4.41, 17.66], [-3.01, 7.65, 17.66], [1.51, 3.01, 17.74], [-1.51, 9.04, 17.74], [0.0, 7.65, 17.83], [0.0, 10.44, 17.83], [3.01, 6.03, 18.81], [-1.39, 9.04, 19.79], [1.39, 3.01, 19.79], [0.0, 4.52, 19.88], [0.0, 1.51, 19.88], [1.39, 6.03, 19.96], [-1.39, 6.03, 19.96], [-3.01, 9.04, 20.94], [0.0, 1.39, 21.93], [0.0, 4.64, 21.93], [-1.51, 6.03, 22.01], [1.51, 6.03, 22.01], [3.01, 4.64, 22.09], [-3.01, 7.42, 22.09], [0.0, 3.01, 23.07], [1.62, 6.03, 24.06], [4.41, 6.03, 24.06], [-3.01, 7.54, 24.14], [3.01, 4.52, 24.14], [-1.62, 9.04, 24.22], [1.62, 3.01, 24.22], [0.0, 6.03, 25.21], [3.02, 4.43, 26.21], [-3.02, 7.69, 26.18], [1.48, 3.05, 26.25], [-1.48, 9.06, 26.27], [-0.02, 7.65, 26.32], [0.01, 10.43, 26.27], [2.94, 6.03, 27.33], [-1.34, 9.11, 28.32], [1.36, 3.11, 28.26], [-0.05, 4.54, 28.62], [0.15, 1.54, 28.59], [1.38, 6.02, 28.55], [4.66, 6.06, 28.78], [3.0, 3.36, 29.24], [1.57, 5.87, 31.31], [3.42, 4.71, 30.61], [-3.56, 8.12, 30.71], [-4.82, 6.37, 6.77], [-1.57, 7.83, 7.44], [2.66, 7.15, 7.49], [5.79, 6.19, 8.06], [-2.93, 4.24, 9.18], [3.02, 7.59, 9.38], [1.59, 8.97, 9.24], [-1.47, 2.85, 9.19], [0.09, 1.56, 9.39], [0.01, 4.35, 9.19], [-3.03, 5.82, 10.31], [-1.37, 3.06, 11.26], [1.38, 9.08, 11.27], [0.0, 10.57, 11.31], [0.02, 7.55, 11.37], [-4.64, 6.03, 11.45], [-1.38, 6.04, 11.43], [-3.0, 3.01, 12.4], [0.0, 7.42, 13.4], [0.0, 10.67, 13.4], [4.52, 6.03, 13.48], [1.51, 6.03, 13.48], [-3.01, 4.64, 13.56], [3.01, 7.42, 13.56], [0.0, 9.04, 14.55], [1.62, 6.03, 15.53], [4.41, 6.03, 15.53], [3.01, 7.54, 15.61], [-3.01, 4.52, 15.61], [-1.62, 3.01, 15.69], [1.62, 9.04, 15.69], [0.0, 6.03, 16.68], [-3.01, 4.41, 17.66], [3.01, 7.65, 17.66], [1.51, 9.04, 17.74], [-1.51, 3.01, 17.74], [0.0, 1.62, 17.83], [0.0, 4.41, 17.83], [-3.01, 6.03, 18.81], [-1.39, 3.01, 19.79], [1.39, 9.04, 19.79], [0.0, 10.55, 19.88], [0.0, 7.54, 19.88], [-4.64, 6.03, 19.96], [4.64, 6.03, 19.96], [3.01, 9.04, 20.94], [0.0, 7.42, 21.93], [0.0, 10.67, 21.93], [4.52, 6.03, 22.01], [-4.52, 6.03, 22.01], [-3.01, 4.64, 22.09], [3.01, 7.42, 22.09], [0.0, 9.04, 23.07], [-4.41, 6.03, 24.06], [-1.62, 6.03, 24.06], [3.01, 7.54, 24.14], [-3.01, 4.52, 24.14], [-1.62, 3.01, 24.22], [1.62, 9.04, 24.22], [-0.0, 0.0, 25.19], [-3.02, 4.37, 26.18], [3.02, 7.64, 26.21], [1.48, 9.02, 26.25], [-1.48, 3.0, 26.28], [0.01, 1.64, 26.26], [-0.02, 4.41, 26.32], [-3.02, 6.03, 27.19], [-1.35, 2.95, 28.32], [1.37, 8.97, 28.27], [0.14, 10.54, 28.58], [-0.03, 7.52, 28.59], [-4.39, 6.03, 28.65], [-1.55, 6.03, 28.56], [3.01, 8.7, 29.27], [-6.01, 6.01, 32.09], [-3.67, 3.93, 30.76], [3.32, 7.34, 30.67], [3.43, 5.85, 45.3], [-1.39, 2.23, 44.15], [3.43, 5.85, 42.98], [-3.2, 1.63, 41.66], [-0.79, 0.43, 40.45], [-3.2, 1.64, 39.29], [-1.39, 2.24, 37.93], [3.43, 5.86, 36.96], [-1.46, 1.99, 35.49], [-1.56, 0.2, 33.9], [-3.49, 2.44, 32.47], [0.64, 10.25, 30.76], [-3.81, 3.44, 45.3], [-2.6, 5.85, 44.15], [-3.8, 3.44, 42.98], [-4.41, 5.25, 41.66], [-2.0, 4.05, 40.45], [-4.41, 5.26, 39.29], [-2.6, 5.85, 37.93], [-3.84, 3.42, 36.78], [-2.67, 5.85, 35.6], [-2.02, 4.0, 34.44], [-2.79, 6.03, 30.31], [0.74, 1.83, 30.75], [-0.19, 4.64, 45.3], [1.02, 7.06, 44.15], [-0.18, 4.65, 42.98], [-0.79, 6.46, 41.66], [1.62, 5.25, 40.45], [-0.79, 6.46, 39.29], [1.02, 7.06, 37.93], [-0.16, 4.64, 36.82], [1.26, 6.97, 35.35], [2.16, 5.5, 33.58], [-0.66, 6.28, 33.34], [-0.06, 7.65, 30.91], [-1.39, 8.26, 45.3], [-6.22, 4.65, 44.15], [-1.39, 8.27, 42.98], [-2.0, 10.07, 41.66], [0.42, 8.87, 40.45], [-1.99, 10.08, 39.29], [-6.22, 4.65, 37.93], [-1.37, 8.25, 36.82], [-5.33, 5.15, 34.22], [0.25, 8.85, 34.45], [-1.93, 9.46, 32.33], [4.4, 6.08, 30.44], [-5.01, 7.05, 45.3], [2.22, 3.44, 44.15], [-5.01, 7.06, 42.98], [0.42, 2.84, 41.66], [-3.2, 7.67, 40.45], [0.42, 2.84, 39.29], [2.23, 3.44, 37.93], [-5.02, 7.07, 36.82], [2.34, 3.67, 35.41], [-3.17, 7.68, 34.3], [0.37, 2.8, 33.42], [-0.13, 4.28, 30.93]], "largest_force_eV_per_A": 0.05}, "notes_on_the_results": {"warnings": ["The slab of MgRh₂O₄ carries a field, by which its levels are put 0.23 eV higher at the interface than in its middle. The values are less sure for that.", "Alone, the slab of MgRh₂O₄ has states deep in its gap, as a face that isn't fully reconstructed does. Its bare levels, the dipole and the work may therefore be far from a real surface's, and so may the line-up where the crystals hardly bond.", "The joined cell has rearranged, moving an atom of Rh in MgRh₂O₄ by 2.2 Å and an atom of Si in YSi₂ by 3.2 Å, and another search could end elsewhere.", "The crystals have begun to react or mix, and the values include that. These atoms have lost at least half of their shortest bonds to their own crystal, and are bonded to the other: 2 O of MgRh₂O₄ (from Rh to Si), 1 Rh of MgRh₂O₄ (from O to Si) and 1 Y of YSi₂ (from Si to O).", "Alone, the slab of MgRh₂O₄ has rearranged, moving an atom of O by 2.7 Å. Its bare levels are that slab's, and the work is measured against it.", "In the joined cell, through much of the slab of YSi₂, some distances between neighbours have changed by about 0.5 Å beyond any strain, so it may no longer have the structure that is named."]}, "run_times": ["structure search with the learned potential PET-MAD and D3 (214 atoms): 1,147 s on 16 vCPUs (AMD EPYC).", "r²SCAN+rVV10 potentials and edges of a bulk crystal in our DFT code (14 atoms): 6 s on 16 vCPUs (AMD EPYC).", "HSE06 band edges of a bulk crystal in our DFT code (14 atoms): 12 s on 16 vCPUs (AMD EPYC).", "r²SCAN+rVV10 relaxation of a slab in our DFT code, 6 runs (60 to 214 atoms): 74 to 2,206 s each on 16 vCPUs (AMD EPYC, Intel Xeon).", "r²SCAN+rVV10 single point of a slab in our DFT code, 2 runs (214 atoms): 326 to 575 s each on 60 vCPUs (Intel Xeon).", "r²SCAN+rVV10 single point of a slab in our DFT code, 3 runs (60 to 154 atoms): 32 to 514 s each on 16 vCPUs (AMD EPYC, Intel Xeon)."]}